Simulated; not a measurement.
{"subject": "Diffusion of F as an interstitial along the Σ5 (210)[001] symmetric tilt boundary of NiAl (CsCl type)", "series": ["Interstitials diffusing along the Σ5 (210)[001] symmetric tilt boundary of NiAl (CsCl type), in which the moving element changes", "Diffusion of F as an interstitial along grain boundaries of NiAl (CsCl type), in which the boundary changes"], "method": "Plane-wave PAW r²SCAN, at a cutoff of 570 eV, with no spin–orbit coupling, zero-point energy, tunnelling or entropy. The periodic cell has 176 sites and one defect, 8.6 Å from its images. Its size is fixed, as are the atoms at its second boundary, 14.4 Å away. The perfect crystal's cell has 128 sites, and meshes that are about as dense. A learned potential proposed the defect's forms and the hops between them, some of several atoms at once, within about 4.5 Å of the boundary. An optimiser of ours then relaxed on r²SCAN's forces the forms that might be lowest, and the forms and saddles of the lowest routes, aiming at 0.03 eV/Å, on 5 k-points and with a Gaussian smearing of 0.25 eV. Those runs had no spin. For some lesser hop it found only a path that stays under the route's top, and no saddle. Hops in which atoms pass from site to site in a ring round the cell, or that take an antisite about half its width from the rest of the defect, were left out. Each relaxed hop was traced from end to end, in steps that move no atom by more than about 1 Å, so a short one may have no points but its ends and its top. No frequencies were calculated. Each energy is a single point on 27 k-points, with a search for lower electronic states, extrapolated from a smearing of 0.15 eV. There the program solves a few k-points and interpolates to the rest, and the search's trials take a coarser mesh. The other methods are such single points on r²SCAN's deciding structures, on 27 k-points, scaled to their own volume of NiAl: PBEsol (510 eV, lengths × 0.9993) and RPBE (510 eV, lengths × 1.0186). Lengths, charges and moments are r²SCAN's. A route is a chain of hops that carries F on without end, at least partly along the named direction, and its migration barrier is its highest point over that defect's lowest form. Each migration barrier counts from the lowest state in its own cell, so where the boundary binds the mover it can have a higher one than the crystal and still carry more.", "known_errors": "In random cases without a gap, a second search, twice as hard and on another potential, changed the easiest direction's value by 0.03 eV on average (2% of the mean value), and by over 0.1 eV in 4 of 32, and the other direction's by 0.02 eV on average (1% of the mean value), and by over 0.1 eV in 3 of 32. In tests, mostly of metals' grain boundaries, a new search in a cell of about twice the area changed the easiest direction's value by 0.15 eV on average (8% of the mean value), and by over 0.1 eV in 7 of 12, and the other direction's by 0.13 eV on average (6% of the mean value), and by over 0.1 eV in 3 of 11. One ordered boundary or interface at 0 K isn't a real one, which is more disordered and has many routes.", "lab_check": "Too few measurements could be compared to pass or fail our migration barriers in conducting compounds. The mean error of r²SCAN was 1.56 eV for 3 loosely measured activation energies of guests in films of TiN (205% of their size, with all of ours too high). Such measurements disagree widely, and a film may have open gaps between its grains.", "clean_boundary": {"method": "r²SCAN", "crystal": "CsCl type", "sigma": 5, "disorientation_deg": 36.87, "energy_J_m2": 1.189, "excess_volume_A": 0.34, "work_of_separation_J_m2": 3.28, "roomiest_hole_radius_A": 1.98, "roomiest_hole_radius_in_the_bulk_A": 1.6, "repeat_in_coincidence_cells": 1, "found_by": "A search of 932 trials on interatomic potentials, ranked by the learned PET-MAD, varied the grains' slide, the boundary's number of atoms and its repeat, at the crystal's composition. r²SCAN relaxed the lowest candidates, and this is the lowest of those that ended soundly, or the simplest that ties with it."}, "in_the_perfect_crystal": [{"defect": "F as an interstitial", "searched": {"PET-MAD": {"starts": 23, "forms": 2, "paths": 85}, "r²SCAN": {"forms": 1, "paths": 7, "further_tops_looked_at": 5}}, "forms": [{"form": "A", "F": {"neighbours_A": {"Al": [1.77, 1.77], "Ni": [2.11, 2.12]}, "next_atom_beyond_those_A": 2.57, "Voronoi_volume_A3": 9.3}, "over_the_lowest_form_eV": {"r²SCAN": 0.0}}], "main_hops": [{"hop": 1, "between_forms": ["A", "A"], "atoms_that_move_A": [["F", 0.85]], "F_at_the_top": {"neighbours_A": {"Al": [1.76, 1.76]}, "next_atom_beyond_those_A": 2.09, "Voronoi_volume_A3": 9.3, "Bader_charge_e": -1.03}, "top_over_its_two_ends_eV": {"r²SCAN": [0.01, 0.01]}, "top_over_the_lowest_form_eV": {"r²SCAN": 0.01}}, {"hop": 2, "between_forms": ["A", "A"], "atoms_that_move_A": [["F", 2.21]], "F_at_the_top": {"neighbours_A": {"Al": [1.79, 2.18, 2.18], "Ni": [1.98, 1.98]}, "next_atom_beyond_those_A": 2.65, "Voronoi_volume_A3": 9.2, "Bader_charge_e": -1.02}, "top_over_its_two_ends_eV": {"r²SCAN": [0.34, 0.34]}, "top_over_the_lowest_form_eV": {"r²SCAN": 0.34}}], "lowest_route_in_any_direction": {"hops_in_a_repeat": 3, "repeat_A": 2.86, "highest_hop": 2, "migration_barrier_eV": {"r²SCAN": 0.34, "PBEsol": 0.24, "RPBE": 0.3}}}], "at_the_boundary": [{"defect": "F as an interstitial", "searched": {"PET-MAD": {"starts": 140, "forms": 36, "paths": 155}, "r²SCAN": {"forms": 4, "paths": 4, "further_tops_looked_at": 18}}, "forms": [{"form": "A", "F": {"height_A": 0.65, "neighbours_A": {"Al": [1.9, 1.91, 1.92]}, "next_atom_beyond_those_A": 2.56, "Voronoi_volume_A3": 10.9, "Bader_charge_e": -1.09}, "over_the_lowest_form_eV": {"r²SCAN": 0.0}}, {"form": "B", "F": {"height_A": 0.4, "neighbours_A": {"Al": [1.86, 1.96, 1.96]}, "next_atom_beyond_those_A": 2.48, "Voronoi_volume_A3": 10.8, "Bader_charge_e": -1.08}, "over_the_lowest_form_eV": {"r²SCAN": 0.09}}, {"form": "C", "F": {"height_A": 0.43, "neighbours_A": {"Al": [1.73], "Ni": [1.91, 2.0]}, "next_atom_beyond_those_A": 2.49, "Voronoi_volume_A3": 10.8, "Bader_charge_e": -0.94}, "over_the_lowest_form_eV": {"r²SCAN": 1.07}}], "main_hops": [{"hop": 1, "between_forms": ["A", "A"], "atoms_that_move_A": [["F", 1.27]], "F_at_the_top": {"height_A": 0.51, "neighbours_A": {"Al": [1.89, 1.94, 2.13, 2.14]}, "next_atom_beyond_those_A": 2.67, "Voronoi_volume_A3": 11.0, "Bader_charge_e": -1.1}, "top_over_its_two_ends_eV": {"r²SCAN": [0.07, 0.07]}, "top_over_the_lowest_form_eV": {"r²SCAN": 0.07}}, {"hop": 2, "between_forms": ["A", "B"], "atoms_that_move_A": [["F", 1.02]], "F_at_the_top": {"height_A": 0.5, "neighbours_A": {"Al": [1.84, 1.89]}, "next_atom_beyond_those_A": 2.31, "Voronoi_volume_A3": 10.9, "Bader_charge_e": -1.08}, "top_over_its_two_ends_eV": {"r²SCAN": [0.13, 0.04]}, "top_over_the_lowest_form_eV": {"r²SCAN": 0.13}}, {"hop": 3, "between_forms": ["A", "C"], "atoms_that_move_A": [["F", 4.82]], "F_at_the_top": {"height_A": 0.58, "neighbours_A": {"Al": [1.81, 2.26], "Ni": [1.95, 1.95, 2.29]}, "next_atom_beyond_those_A": 2.94, "Voronoi_volume_A3": 9.8, "Bader_charge_e": -0.94}, "top_over_its_two_ends_eV": {"r²SCAN": [1.96, 0.89]}, "top_over_the_lowest_form_eV": {"r²SCAN": 1.96}}], "lowest_route_along_[001]": {"hops_in_a_repeat": 3, "repeat_A": {"[001]": 2.86, "[1-20]": 0.0}, "highest_hop": 2, "migration_barrier_eV": {"r²SCAN": 0.13, "PBEsol": 0.11, "RPBE": 0.1}}, "lowest_route_along_[1-20]": {"hops_in_a_repeat": 3, "repeat_A": {"[001]": 0.0, "[1-20]": 6.4}, "highest_hop": 3, "migration_barrier_eV": {"r²SCAN": 1.96, "PBEsol": 2.01, "RPBE": 1.94}}}], "result": {"in the perfect crystal": {"migration_barrier_eV": {"r²SCAN": 0.34, "PBEsol": 0.24, "RPBE": 0.3}}, "along [001]": {"migration_barrier_eV": {"r²SCAN": 0.13, "PBEsol": 0.11, "RPBE": 0.1}}, "along [1-20]": {"migration_barrier_eV": {"r²SCAN": 1.96, "PBEsol": 2.01, "RPBE": 1.94}}, "segregation_energy_eV_negative_if_bound": {"r²SCAN": -2.04, "PBEsol": -2.04, "RPBE": -1.9}, "easiest_top_over_the_lowest_state_in_the_perfect_crystal_eV": {"r²SCAN": -1.91, "PBEsol": -1.94, "RPBE": -1.8}, "easiest_direction_less_the_perfect_crystal_eV": {"r²SCAN": -0.21, "PBEsol": -0.13, "RPBE": -0.2}, "agreement": "The methods agree on the sign. In r²SCAN, PBEsol and RPBE the migration barrier is lower along the boundary. They span 0.08 eV, or 38% of the largest.", "with_the_segregation_energy_counted": {"about": "That difference plus the segregation energy is the change in the activation energy of the flux that this defect carries, while it's dilute and in equilibrium with the perfect crystal. A strongly bound one soon fills its sites, and then gains less. Another defect may carry more.", "easiest_direction_less_the_perfect_crystal_eV": {"r²SCAN": -2.25, "PBEsol": -2.18, "RPBE": -2.1}, "agreement": "The methods agree on the sign. In r²SCAN, PBEsol and RPBE that flux has a lower activation energy along the boundary. They span 0.15 eV, or 7% of the largest."}, "log10_rates": {"about": "The common logarithm of (kT/h) exp(−E/kT), per second, with that migration barrier as E. The prefactor is assumed, and entropies and correlation are left out, so it may be off by a few powers of ten. It's for a defect that is already there.", "at_100_C": {"easiest direction": {"r²SCAN": 11.1, "PBEsol": 11.4, "RPBE": 11.5, "spread": 0.4}, "perfect crystal": {"r²SCAN": 8.3, "PBEsol": 9.6, "RPBE": 8.8, "spread": 1.3}}, "at_400_C": {"easiest direction": {"r²SCAN": 12.2, "PBEsol": 12.3, "RPBE": 12.4, "spread": 0.2}, "perfect crystal": {"r²SCAN": 10.6, "PBEsol": 11.4, "RPBE": 10.9, "spread": 0.8}}}}, "structures": {"of": "F as an interstitial, at the boundary, relaxed in r²SCAN", "cell_A": [[5.7275, 6.4036, 0.0], [-5.7275, 6.4036, 0.0], [0.0, 0.0, 28.8485]], "boundary_at_z_A": 14.42, "symbols": "Al Ni Al Ni Al Ni Al Ni Al Ni Al Ni Al Ni Al Ni Al Ni Al Ni Al Ni Al Ni Ni Al Ni Al Ni Al Ni Al Ni Al Ni Al Ni Al Ni Al Ni Al Ni Al Ni Al Ni Al Ni Al Ni Al Ni Al Ni Al Ni Al Ni Al Ni Al Ni Al Ni Al Ni Al Ni Al Ni Al Ni Al Ni Al Ni Al Ni Al Ni Al Ni Al Ni Al Ni Al Ni Al Ni Al Ni Al Ni Al Ni Al Ni Al Ni Al Ni Al Ni Al Ni Al Ni Al Ni Al Ni Al Ni Al Ni Al Ni Al Ni Al Ni Al Ni Al Ni Al Ni Al Ni Al Ni Al Ni Al Ni Al Ni Al Ni Al Ni Al Ni Al Ni Al Ni Al Ni Al Ni Al Ni Al Ni Al Ni Al Ni Al Ni Al Ni Al Ni Al Ni Al Ni Al Ni Al Ni Al F", "lowest_form_A": [[-2.15, 10.8, 0.75], [-0.72, 12.58, 1.6], [-2.15, 8.12, 1.89], [-2.15, 10.45, 27.23], [-0.72, 8.63, 28.1], [-2.15, 6.72, 28.5], [0.72, 4.4, 0.75], [2.15, 6.18, 1.6], [0.72, 1.72, 1.89], [0.72, 4.04, 27.23], [2.15, 2.23, 28.1], [0.72, 0.32, 28.5], [0.72, 10.8, 0.75], [2.15, 12.58, 1.6], [0.72, 8.12, 1.89], [0.72, 10.45, 27.23], [2.15, 8.63, 28.1], [0.72, 6.72, 28.5], [3.58, 10.8, 0.75], [5.01, 12.58, 1.6], [3.58, 8.12, 1.89], [3.58, 10.45, 27.23], [5.01, 8.63, 28.1], [3.58, 6.72, 28.5], [-0.71, 10.02, 2.63], [-2.14, 11.94, 3.38], [-0.7, 7.52, 3.91], [-2.13, 9.4, 4.57], [-0.7, 11.29, 5.25], [-2.13, 6.83, 5.85], [-0.69, 8.74, 6.47], [-2.12, 10.67, 7.15], [-0.68, 12.61, 7.78], [-2.11, 8.12, 8.4], [-0.66, 10.06, 9.05], [-2.1, 11.96, 9.7], [-0.69, 7.46, 10.34], [-2.08, 9.41, 10.91], [-0.63, 11.31, 11.62], [-2.13, 6.81, 12.27], [-0.7, 8.73, 12.8], [-2.04, 10.63, 13.52], [-0.67, 12.49, 14.06], [-0.76, 8.41, 15.18], [-2.16, 6.6, 16.07], [-0.76, 11.05, 16.31], [-2.15, 9.13, 17.12], [-0.73, 7.23, 17.84], [-2.16, 11.65, 18.41], [-0.73, 9.77, 19.04], [-2.17, 7.88, 19.71], [-0.74, 12.34, 20.33], [-2.17, 10.43, 20.94], [-0.74, 8.51, 21.62], [-2.17, 6.58, 22.26], [-0.74, 11.06, 22.88], [-2.16, 9.12, 23.53], [-0.73, 7.22, 24.18], [-2.16, 11.72, 24.81], [-0.73, 9.79, 25.4], [-2.16, 7.9, 26.11], [-0.72, 12.37, 26.74], [2.15, 3.62, 2.63], [0.72, 5.54, 3.38], [2.16, 1.12, 3.91], [0.73, 2.99, 4.57], [2.16, 4.88, 5.25], [0.74, 0.43, 5.85], [2.17, 2.34, 6.47], [0.74, 4.26, 7.15], [2.17, 6.2, 7.78], [0.75, 1.72, 8.4], [2.18, 3.66, 9.06], [0.74, 5.55, 9.71], [2.19, 1.07, 10.31], [0.76, 3.0, 10.94], [2.21, 4.9, 11.64], [0.78, 0.44, 12.28], [2.25, 2.33, 12.71], [0.72, 4.28, 13.46], [2.24, 6.18, 14.01], [2.17, 1.83, 15.12], [0.66, 0.23, 16.05], [2.13, 4.7, 16.53], [0.55, 2.68, 17.24], [2.1, 0.84, 17.83], [0.64, 5.23, 18.39], [2.11, 3.36, 19.04], [0.66, 1.47, 19.74], [2.11, 5.93, 20.33], [0.68, 4.03, 20.95], [2.12, 2.11, 21.62], [0.69, 0.18, 22.25], [2.13, 4.65, 22.88], [0.7, 2.72, 23.53], [2.13, 0.82, 24.18], [0.7, 5.31, 24.81], [2.14, 3.38, 25.4], [0.71, 1.5, 26.11], [2.14, 5.96, 26.74], [2.15, 10.02, 2.63], [0.73, 11.94, 3.38], [2.16, 7.52, 3.91], [0.73, 9.4, 4.57], [2.17, 11.29, 5.25], [0.74, 6.83, 5.86], [2.17, 8.73, 6.47], [0.75, 10.67, 7.15], [2.18, 12.61, 7.78], [0.74, 8.11, 8.41], [2.18, 10.04, 9.07], [0.76, 11.96, 9.7], [2.18, 7.46, 10.35], [0.75, 9.38, 10.95], [2.18, 11.27, 11.66], [0.74, 6.83, 12.28], [2.18, 8.74, 12.8], [0.74, 10.55, 13.64], [2.16, 12.43, 14.07], [2.07, 8.39, 15.18], [0.68, 6.58, 16.03], [2.1, 11.07, 16.32], [0.69, 9.16, 17.08], [2.1, 7.22, 17.84], [0.68, 11.65, 18.36], [2.11, 9.78, 19.04], [0.69, 7.87, 19.72], [2.11, 12.35, 20.32], [0.69, 10.44, 20.95], [2.12, 8.51, 21.63], [0.69, 6.57, 22.26], [2.12, 11.06, 22.88], [0.7, 9.12, 23.54], [2.13, 7.22, 24.18], [0.7, 11.72, 24.81], [2.14, 9.79, 25.41], [0.71, 7.9, 26.11], [2.14, 12.37, 26.74], [5.02, 10.02, 2.63], [3.59, 11.94, 3.38], [5.02, 7.52, 3.91], [3.59, 9.39, 4.57], [5.03, 11.29, 5.25], [3.6, 6.83, 5.86], [5.03, 8.73, 6.47], [3.6, 10.66, 7.15], [5.04, 12.6, 7.78], [3.61, 8.11, 8.41], [5.03, 10.05, 9.07], [3.6, 11.96, 9.7], [5.07, 7.48, 10.34], [3.62, 9.38, 10.96], [5.0, 11.3, 11.62], [3.65, 6.84, 12.24], [5.08, 8.76, 12.81], [3.62, 10.55, 13.67], [5.0, 12.49, 14.08], [4.88, 8.34, 15.18], [3.51, 6.56, 16.04], [4.92, 11.06, 16.39], [3.52, 9.15, 17.08], [4.94, 7.2, 17.85], [3.52, 11.68, 18.39], [4.93, 9.78, 19.07], [3.53, 7.87, 19.73], [4.97, 12.34, 20.33], [3.53, 10.45, 20.96], [4.97, 8.51, 21.63], [3.55, 6.57, 22.26], [4.99, 11.06, 22.88], [3.56, 9.13, 23.54], [4.99, 7.23, 24.18], [3.56, 11.72, 24.81], [5.0, 9.79, 25.4], [3.57, 7.91, 26.11], [5.01, 12.37, 26.74], [1.52, 3.64, 15.08]], "top_of_the_easiest_route_A": [[-2.15, 10.8, 0.75], [-0.72, 12.58, 1.6], [-2.15, 8.12, 1.89], [-2.15, 10.45, 27.23], [-0.72, 8.63, 28.1], [-2.15, 6.72, 28.5], [0.72, 4.4, 0.75], [2.15, 6.18, 1.6], [0.72, 1.72, 1.89], [0.72, 4.04, 27.23], [2.15, 2.23, 28.1], [0.72, 0.32, 28.5], [0.72, 10.8, 0.75], [2.15, 12.58, 1.6], [0.72, 8.12, 1.89], [0.72, 10.45, 27.23], [2.15, 8.63, 28.1], [0.72, 6.72, 28.5], [3.58, 10.8, 0.75], [5.01, 12.58, 1.6], [3.58, 8.12, 1.89], [3.58, 10.45, 27.23], [5.01, 8.63, 28.1], [3.58, 6.72, 28.5], [-0.71, 10.02, 2.63], [-2.15, 11.94, 3.38], [-0.71, 7.52, 3.92], [-2.14, 9.39, 4.57], [-0.71, 11.29, 5.25], [-2.14, 6.82, 5.86], [-0.7, 8.73, 6.46], [-2.14, 10.66, 7.15], [-0.7, 12.6, 7.79], [-2.12, 8.11, 8.4], [-0.68, 10.05, 9.04], [-2.12, 11.95, 9.7], [-0.7, 7.44, 10.35], [-2.08, 9.4, 10.9], [-0.66, 11.3, 11.65], [-2.14, 6.8, 12.27], [-0.7, 8.72, 12.8], [-2.08, 10.59, 13.62], [-0.67, 12.49, 14.06], [-0.71, 8.38, 15.18], [-2.15, 6.58, 16.07], [-0.72, 11.06, 16.32], [-2.18, 9.16, 17.05], [-0.73, 7.24, 17.83], [-2.13, 11.67, 18.4], [-0.73, 9.78, 19.02], [-2.16, 7.88, 19.71], [-0.72, 12.35, 20.33], [-2.15, 10.44, 20.93], [-0.72, 8.51, 21.62], [-2.16, 6.58, 22.26], [-0.72, 11.06, 22.87], [-2.15, 9.13, 23.53], [-0.72, 7.23, 24.18], [-2.15, 11.72, 24.81], [-0.72, 9.79, 25.4], [-2.15, 7.91, 26.11], [-0.72, 12.37, 26.74], [2.15, 3.61, 2.63], [0.72, 5.54, 3.38], [2.15, 1.11, 3.92], [0.72, 2.98, 4.57], [2.15, 4.88, 5.25], [0.72, 0.42, 5.85], [2.16, 2.33, 6.47], [0.72, 4.25, 7.16], [2.16, 6.19, 7.79], [0.73, 1.72, 8.41], [2.17, 3.64, 9.07], [0.73, 5.53, 9.72], [2.18, 1.07, 10.31], [0.73, 2.98, 10.95], [2.22, 4.87, 11.64], [0.75, 0.47, 12.28], [2.28, 2.34, 12.69], [0.71, 4.29, 13.43], [2.2, 6.1, 14.06], [2.26, 1.86, 15.1], [0.69, 0.23, 16.04], [2.16, 4.69, 16.46], [0.63, 2.73, 17.29], [2.12, 0.85, 17.84], [0.69, 5.24, 18.38], [2.15, 3.38, 19.05], [0.69, 1.48, 19.74], [2.13, 5.94, 20.32], [0.7, 4.04, 20.94], [2.14, 2.12, 21.62], [0.7, 0.19, 22.25], [2.14, 4.66, 22.88], [0.71, 2.73, 23.53], [2.14, 0.83, 24.18], [0.71, 5.31, 24.81], [2.14, 3.39, 25.4], [0.71, 1.5, 26.11], [2.15, 5.96, 26.73], [2.15, 10.02, 2.63], [0.72, 11.94, 3.38], [2.15, 7.52, 3.92], [0.72, 9.39, 4.57], [2.16, 11.29, 5.25], [0.72, 6.82, 5.86], [2.15, 8.73, 6.47], [0.73, 10.67, 7.14], [2.16, 12.61, 7.79], [0.73, 8.1, 8.41], [2.14, 10.04, 9.05], [0.74, 11.96, 9.71], [2.15, 7.44, 10.36], [0.73, 9.38, 10.95], [2.14, 11.28, 11.67], [0.72, 6.8, 12.29], [2.15, 8.72, 12.8], [0.73, 10.54, 13.66], [2.14, 12.45, 14.07], [2.09, 8.37, 15.18], [0.7, 6.56, 16.03], [2.11, 11.06, 16.33], [0.71, 9.15, 17.07], [2.13, 7.23, 17.83], [0.7, 11.66, 18.36], [2.13, 9.78, 19.02], [0.7, 7.88, 19.71], [2.12, 12.36, 20.32], [0.7, 10.44, 20.93], [2.13, 8.51, 21.62], [0.7, 6.57, 22.26], [2.13, 11.07, 22.88], [0.71, 9.13, 23.53], [2.14, 7.23, 24.18], [0.71, 11.72, 24.8], [2.14, 9.79, 25.4], [0.71, 7.91, 26.11], [2.14, 12.37, 26.73], [5.01, 10.02, 2.63], [3.58, 11.94, 3.38], [5.01, 7.51, 3.92], [3.58, 9.39, 4.57], [5.02, 11.28, 5.25], [3.58, 6.82, 5.86], [5.02, 8.73, 6.47], [3.59, 10.66, 7.15], [5.03, 12.59, 7.79], [3.58, 8.11, 8.41], [5.01, 10.04, 9.07], [3.58, 11.95, 9.7], [5.02, 7.47, 10.33], [3.56, 9.38, 10.93], [4.96, 11.28, 11.62], [3.61, 6.81, 12.27], [4.96, 8.75, 12.75], [3.58, 10.55, 13.68], [4.98, 12.48, 14.08], [4.87, 8.32, 15.14], [3.55, 6.57, 16.05], [4.94, 11.08, 16.42], [3.57, 9.16, 17.05], [4.98, 7.23, 17.84], [3.53, 11.69, 18.4], [4.95, 9.79, 19.07], [3.55, 7.88, 19.72], [4.99, 12.35, 20.33], [3.54, 10.45, 20.94], [4.99, 8.52, 21.63], [3.57, 6.58, 22.26], [5.0, 11.06, 22.88], [3.56, 9.13, 23.53], [5.0, 7.23, 24.18], [3.57, 11.72, 24.81], [5.01, 9.79, 25.4], [3.58, 7.91, 26.11], [5.01, 12.37, 26.73], [1.01, 3.27, 14.92]]}, "run_times": ["search for forms and paths on the learned potential PET-MAD (177 atoms): 2,497 s on 16 vCPUs (AMD EPYC).", "r²SCAN relaxations of forms, paths and saddles in the DFT code, 9 runs (177 atoms): 11 to 143 s each on one H100.", "force constants on the learned potential PET-MAD, from which DFT's optimiser starts, 5 runs (177 atoms): 63 to 125 s each on 8 vCPUs (AMD EPYC, Intel Xeon).", "search for forms and paths on the learned potential PET-MAD, 15 runs (129 to 177 atoms): 3 to 1,215 s each on 8 vCPUs (AMD EPYC, Intel Xeon).", "r²SCAN single point, with a search for lower electronic states, in the DFT code, 7 runs (176 to 177 atoms): 57 to 81 s each on one H100.", "PBEsol stresses of the perfect crystal, for its lattice, in the DFT code (2 atoms): 5 s on 16 vCPUs (AMD EPYC).", "PBEsol single point, with a search for lower electronic states, in the DFT code, 4 runs (177 atoms): 29 to 31 s each on one H100.", "RPBE stresses of the perfect crystal, for its lattice, in the DFT code (2 atoms): 7 s on 16 vCPUs (AMD EPYC).", "RPBE single point, with a search for lower electronic states, in the DFT code, 4 runs (177 atoms): 30 to 32 s each on one H100.", "PBEsol single point, with a search for lower electronic states, in the DFT code, 3 runs (129 to 176 atoms): 100 to 469 s each on 16 vCPUs (AMD EPYC, Intel Xeon).", "RPBE single point, with a search for lower electronic states, in the DFT code, 3 runs (129 to 176 atoms): 134 to 703 s each on 16 vCPUs (Intel Xeon).", "r²SCAN relaxations of forms, paths and saddles in the DFT code, 13 runs (129 atoms): 95 to 2,914 s each on 8 vCPUs (AMD EPYC, Intel Xeon).", "r²SCAN single point, with a search for lower electronic states, in the DFT code, 4 runs (128 to 129 atoms): 307 to 982 s each on 16 vCPUs (AMD EPYC, Intel Xeon).", "PBEsol single point, with a search for lower electronic states, in the DFT code (128 atoms): 19 s on one H200.", "RPBE single point, with a search for lower electronic states, in the DFT code (128 atoms): 20 s on one H200."]}